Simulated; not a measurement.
{"material": "P4₂/mmc PtS(110) on R-3 CaPdF₆(11-20)", "family": "junctions of semiconductors and insulators", "design": {"substrate": "CaPdF6", "film": "PtS", "fit": 1}, "method": "One abrupt interface between two stoichiometric slabs in vacuum, at 0 K, with the film strained to the substrate. Indices are on the axes of each space group's standard setting. Each crystal was relaxed beforehand in r²SCAN+rVV10 in VASP. The learned potential PET-MAD ranked its faces and endings, and with D3 chose the arrangement, and but for magnetic metals and some other magnets set the film's thinning and inner displacements and each slab's far face, which DFT holds as they are. r²SCAN+rVV10 in our DFT code (PAW, 480 eV, dipole correction) relaxed up to 6 Å on each side of the interface, and the same atoms of each slab alone, for up to three pairs of endings. The values are those of the pair with the highest work of separation less the cost of its two cuts, which is the potential's less what the bare slabs gain in DFT. Band edges are those of the unstrained bulk crystals in HSE06, plus any spin–orbit shift from r²SCAN in VASP, lined up by the atoms' potentials in each slab's middle, and followed to the interface along any field there.", "check_against_measurements": {"summary": "The valence offsets were compared with published measurements on 103 pairs, whatever face was measured, and the conduction offsets on 40, many of them derived from measured gaps. They were 0.91 and 0.93 eV off (root mean square). Half of the valence offsets were within 0.38 eV, but 19 missed by over 1 eV, and the worst by 3.9 eV. Sorted afterwards, those with a face that is said to be made neutral by a partly filled plane, or with a warning of a field, did no better than predicting no change, and those with a gap of over 6 eV were about 1.2 eV off. The work and the dipole are unchecked. About a fifth of the library was added after this comparison: most of its magnets, ordered alloys and semimetals, every crystal of over 24 atoms, and those with Pr, Nd or a noble gas.", "properties": {"valence offset": {"bar": "missed, with a mean error in a change of 0.92 eV, against a bar of 0.35 and 1.76 for predicting no change", "least_change_taken_as_resolved": "0.95 eV"}, "conduction offset": {"bar": "missed, with a mean error in a change of 0.70 eV, against a bar of 0.35 and 1.42 for predicting no change", "least_change_taken_as_resolved": "0.95 eV"}}}, "known_limit": "Our DFT code often warns that a k-mesh, which is shifted off Γ, lacks the crystal's symmetry. For 107 bulk crystals with that warning, the HSE06 gaps were within 0.1 eV of VASP's. Its effect on the slabs is untested.", "warnings": ["Nothing tests how far the two crystals would react in time, or whether this interface could be grown. Other faces, endings or oxygen contents can give very different values."], "caution": "Some of these results are doubtful; see the notes after them.", "substrate": {"formula": "CaPdF6", "space_group": "R-3", "lattice_lengths_A": [5.058, 5.058, 14.7], "face": "(11-20)", "cells_in_the_ending": 1, "outer_planes_before_relaxing": "F, F₂ at 0.8 Å, CaPd at 1.5 Å, F₃ at 2.4 Å (the cut goes through a plane of F₃, and leaves it partly filled, with F)", "on_the_relaxed_bare_face": "each element's outermost atom lies at a depth of 0.0 Å for F, 1.5 Å for Pd and 2.2 Å for Ca", "hse06_gap_eV": 4.43, "r2scan_rvv10_gap_without_spin_orbit_coupling_eV": 2.65, "spin_orbit_coupling_included": true, "bare_ionisation_energy_eV": 11.16, "bare_electron_affinity_eV": 6.73}, "film": {"formula": "PtS", "space_group": "P4_2/mmc", "lattice_lengths_A": [3.476, 3.476, 6.121], "face": "(110)", "cells_in_the_ending": 1, "outer_planes_before_relaxing": "Pt, S₂ at 1.2 Å, Pt₂ at 2.5 Å (the cut goes through a plane of Pt₂, and leaves it partly filled, with Pt)", "on_the_relaxed_bare_face": "each element's outermost atom lies at a depth of 0.0 Å for Pt and 0.0 Å for S", "note": "The lattice lengths are the unstrained crystal's, and the bare levels the strained film's.", "hse06_gap_eV": 1.57, "r2scan_rvv10_gap_without_spin_orbit_coupling_eV": 0.8, "spin_orbit_coupling_included": true, "bare_ionisation_energy_eV": 6.23, "bare_electron_affinity_eV": 4.67}, "fit": "3 cells of PtS(110) on 2 of CaPdF₆(11-20), with [1-11] along [2-201], in 85.9 Å² and 236 atoms; the film is strained by −0.3% and −4.6% in the plane and +4.6% along its normal", "values": {"valence_offset_eV": 3.42, "conduction_offset_eV": 0.55, "work_of_separation_J_per_m2": 0.77, "shortest_distance_across_A": 1.97, "interface_dipole_eV": -1.51, "alignment": "staggered (type II), with the lower conduction edge in CaPdF₆ and the higher valence edge in PtS"}, "standard_errors": {}, "definitions": {"valence_offset_eV": "The film's valence edge less the substrate's.", "conduction_offset_eV": "The film's conduction edge less the substrate's.", "work_of_separation_J_per_m2": "The energy to part the interface into two relaxed slabs, with the film still strained.", "shortest_distance_across_A": "The shortest distance between an atom of the substrate and one of the film.", "interface_dipole_eV": "How far joining raises the film's levels against the substrate's, from where a common vacuum level puts them."}, "search": ["the learned potential PET-MAD, with D3's dispersion, relaxed 32 placings, and has a work of separation of 0.84 J/m² for this one", "CaPdF₆ ends, before relaxing and in one cell of its face, in F, F₂ at 0.8 Å, CaPd at 1.5 Å, F₃ at 2.4 Å (the cut goes through a plane of F₃, and leaves it partly filled, with F)", "PtS ends, before relaxing and in one cell of its face, in Pt, S₂ at 1.2 Å, Pt₂ at 2.5 Å (the cut goes through a plane of Pt₂, and leaves it partly filled, with Pt)"], "other_endings": [], "bonding": "shortest distance across 1.97 Å (Pt–F, the film's atom first); contacts within 1.17 times their covalent radii and 0.7 Å of both atoms' shortest: Pt–F 4.7 per nm² at 1.97–2.18 Å", "structure": {"cell_A": [[1.219, 7.526, 0.0], [-11.409, 0.0, 0.0], [0.0, 0.0, 57.6]], "symbols": "F F F Ca Pd F F F F F F Ca Pd F F F F F F Ca Pd F F F F F F Ca Pd F F F F F F Ca Pd F F F F F F Ca Pd F F F F F F Ca Pd F F F F F F Ca Pd F F F F F F Ca Pd F F F F F F Ca Pd F F F F F F Ca Pd F F F F F F Ca Pd F F F F F F Ca Pd F F F F F F Ca Pd F F F F F F Ca Pd F F F F F F Ca Pd F F F Pt S S Pt Pt S S Pt Pt S S Pt Pt S S Pt Pt S S Pt Pt S S Pt Pt S S Pt Pt S S Pt Pt S S Pt Pt S S Pt Pt S S Pt Pt S S Pt Pt S S Pt Pt S S Pt Pt S S Pt Pt S S Pt Pt S S Pt Pt S S Pt Pt S S Pt Pt S S Pt Pt S S Pt Pt S S Pt Pt S S Pt Pt S S Pt Pt S S Pt Pt S S Pt Pt S S Pt", "substrate_atoms": 128, "positions_from_the_learned_potential_A": [[-3.7, 0.23, 6.98], [-2.76, 2.51, 8.12], [-1.13, 0.41, 7.71], [-2.2, 4.23, 9.38], [-2.77, 0.63, 8.55], [-4.45, 0.83, 9.51], [-1.56, 6.28, 9.03], [-0.11, 3.38, 9.56], [-1.81, 1.0, 10.21], [-4.33, 5.46, 10.36], [-3.37, 3.12, 10.91], [0.0, 0.17, 11.18], [-10.77, 3.89, 11.25], [-1.13, 4.61, 11.62], [-0.0, 2.31, 12.08], [-2.57, 6.89, 12.12], [-4.29, 4.46, 12.9], [-2.57, 1.7, 12.86], [0.04, 6.91, 12.99], [-2.24, 3.76, 13.68], [-2.85, 0.0, 13.68], [-4.53, 0.61, 14.37], [-1.94, 5.84, 14.53], [-0.31, 3.1, 14.66], [-1.93, 0.66, 15.22], [-4.79, 5.45, 15.35], [-3.42, 3.15, 15.52], [-0.0, 0.0, 16.21], [0.61, 3.76, 16.21], [-1.07, 4.38, 16.89], [0.3, 2.08, 17.06], [-2.55, 6.87, 17.19], [-4.18, 4.42, 17.75], [-2.54, 1.68, 17.88], [0.04, 6.91, 18.05], [-2.24, 3.76, 18.73], [-2.85, 0.0, 18.73], [-4.53, 0.61, 19.42], [-1.94, 5.84, 19.59], [-0.31, 3.1, 19.72], [-1.93, 0.66, 20.28], [-4.79, 5.45, 20.41], [-3.42, 3.15, 20.58], [-0.0, 0.0, 21.26], [0.61, 3.76, 21.26], [-1.09, 4.31, 22.01], [-11.06, 2.06, 22.1], [-2.46, 6.81, 22.08], [-4.17, 4.37, 22.85], [-2.1, 1.32, 22.94], [0.09, 6.46, 23.33], [-2.31, 3.48, 23.68], [-1.63, 7.28, 23.73], [-4.49, 0.66, 24.11], [-2.47, 5.73, 24.61], [-0.42, 2.92, 24.78], [-2.02, 0.15, 25.44], [-5.18, 4.97, 26.24], [-3.42, 2.99, 25.58], [-4.52, 6.9, 25.43], [-5.17, 3.04, 26.44], [-1.16, 2.9, 27.35], [-10.91, 0.91, 26.58], [-4.3, 3.3, 28.2], [-9.4, 0.23, 6.98], [-8.46, 2.51, 8.12], [-6.83, 0.41, 7.71], [-7.9, 4.23, 9.38], [-8.48, 0.63, 8.55], [-10.16, 0.83, 9.51], [-7.26, 6.28, 9.03], [-5.82, 3.38, 9.56], [-7.52, 1.0, 10.21], [-10.03, 5.46, 10.36], [-9.08, 3.12, 10.91], [-5.7, 0.17, 11.18], [-5.07, 3.89, 11.25], [-6.84, 4.61, 11.62], [-5.7, 2.31, 12.08], [-8.28, 6.89, 12.12], [-9.99, 4.46, 12.9], [-8.28, 1.7, 12.86], [-5.66, 6.91, 12.99], [-7.95, 3.76, 13.68], [-8.56, 0.0, 13.68], [-10.23, 0.61, 14.37], [-7.65, 5.84, 14.53], [-6.01, 3.1, 14.66], [-7.64, 0.66, 15.22], [-10.49, 5.45, 15.35], [-9.12, 3.15, 15.52], [-5.7, 0.0, 16.21], [-5.09, 3.76, 16.21], [-6.77, 4.38, 16.89], [-5.4, 2.08, 17.06], [-8.26, 6.87, 17.19], [-9.88, 4.42, 17.75], [-8.25, 1.68, 17.88], [-5.66, 6.91, 18.05], [-7.95, 3.76, 18.73], [-8.56, 0.0, 18.73], [-10.23, 0.61, 19.42], [-7.65, 5.84, 19.59], [-6.01, 3.1, 19.72], [-7.64, 0.66, 20.28], [-10.49, 5.45, 20.41], [-9.12, 3.15, 20.58], [-5.7, 0.0, 21.26], [-5.09, 3.76, 21.26], [-6.78, 4.35, 22.0], [-5.38, 2.06, 22.11], [-8.13, 6.74, 22.04], [-9.85, 4.36, 22.85], [-7.92, 1.34, 22.88], [-5.56, 6.59, 23.34], [-7.96, 3.46, 23.67], [-7.36, 7.28, 23.69], [-10.31, 0.5, 24.01], [-8.09, 5.69, 24.6], [-6.05, 2.83, 24.76], [-7.81, 0.26, 25.4], [0.58, 4.82, 26.53], [-9.18, 2.92, 25.46], [-10.2, 6.62, 25.36], [-10.87, 2.85, 26.43], [-6.88, 3.14, 27.25], [-5.15, 1.12, 26.75], [-9.88, 2.84, 28.13], [-8.26, 2.21, 50.62], [-9.08, 6.81, 50.45], [-7.59, 4.31, 50.45], [-10.06, 1.13, 49.04], [-5.11, 7.48, 49.11], [-8.18, 0.54, 47.8], [-5.48, 5.58, 47.8], [-7.87, 2.43, 46.54], [-7.26, 6.2, 46.5], [-9.07, 6.82, 45.24], [-7.58, 4.31, 45.24], [-9.99, 1.17, 43.95], [-5.17, 7.45, 43.95], [-8.19, 0.55, 42.67], [-5.47, 5.56, 42.67], [-7.89, 2.42, 41.38], [-7.27, 6.19, 41.38], [-9.07, 6.82, 40.09], [-7.58, 4.31, 40.1], [-9.99, 1.17, 38.81], [-5.17, 7.45, 38.81], [-8.19, 0.55, 37.52], [-5.47, 5.56, 37.52], [-7.89, 2.42, 36.24], [-7.27, 6.19, 36.24], [-9.07, 6.82, 34.95], [-7.58, 4.31, 34.95], [-9.97, 1.2, 33.7], [-5.17, 7.44, 33.68], [-8.2, 0.56, 32.42], [-5.46, 5.56, 32.41], [-7.81, 2.45, 31.12], [-7.39, 6.12, 31.21], [-9.14, 6.73, 29.81], [-7.56, 4.31, 29.81], [-5.57, 7.09, 29.58], [-4.05, 4.72, 50.62], [-6.09, 1.79, 50.45], [-3.38, 6.82, 50.45], [-5.86, 3.64, 49.04], [-2.12, 2.46, 49.11], [-3.97, 3.04, 47.8], [-2.49, 0.56, 47.8], [-3.66, 4.94, 46.54], [-4.27, 1.18, 46.5], [-6.08, 1.8, 45.24], [-3.37, 6.82, 45.24], [-5.78, 3.68, 43.95], [-2.18, 2.43, 43.95], [-3.98, 3.05, 42.67], [-2.48, 0.54, 42.67], [-3.68, 4.93, 41.38], [-4.28, 1.17, 41.38], [-6.08, 1.8, 40.09], [-3.37, 6.82, 40.1], [-5.78, 3.68, 38.81], [-2.18, 2.43, 38.81], [-3.98, 3.05, 37.52], [-2.48, 0.54, 37.52], [-3.68, 4.93, 36.24], [-4.28, 1.17, 36.24], [-6.08, 1.8, 34.95], [-3.37, 6.82, 34.95], [-5.76, 3.68, 33.68], [-2.18, 2.43, 33.64], [-3.97, 3.08, 32.35], [-2.51, 0.54, 32.38], [-3.58, 5.02, 31.12], [-4.29, 1.19, 30.99], [-6.18, 1.68, 29.74], [-3.37, 6.82, 29.7], [-2.61, 2.36, 29.12], [0.16, 7.22, 50.62], [-1.88, 4.3, 50.45], [-0.39, 1.8, 50.45], [-1.65, 6.15, 49.04], [-9.32, 4.97, 49.11], [0.24, 5.55, 47.8], [-9.68, 3.07, 47.8], [0.55, 7.45, 46.54], [-0.06, 3.69, 46.5], [-1.87, 4.31, 45.24], [-0.38, 1.8, 45.24], [-1.57, 6.19, 43.95], [-9.38, 4.94, 43.95], [0.23, 5.56, 42.67], [-9.68, 3.05, 42.67], [0.53, 7.44, 41.38], [-0.07, 3.68, 41.38], [-1.87, 4.31, 40.09], [-0.38, 1.8, 40.1], [-1.57, 6.19, 38.81], [-9.38, 4.94, 38.81], [0.23, 5.56, 37.52], [-9.68, 3.05, 37.52], [0.53, 7.44, 36.24], [-0.07, 3.68, 36.24], [-1.87, 4.31, 34.95], [-0.38, 1.8, 34.95], [-1.58, 6.19, 33.67], [-9.37, 4.94, 33.65], [0.22, 5.54, 32.4], [-9.68, 3.05, 32.38], [0.54, 7.44, 31.15], [-0.13, 3.64, 31.11], [-1.85, 4.37, 29.81], [-0.58, 1.75, 29.86], [-9.63, 4.69, 29.09]], "relaxed_positions_A": [[-3.7, 0.23, 6.98], [-2.76, 2.51, 8.12], [-1.13, 0.41, 7.71], [-2.2, 4.23, 9.38], [-2.77, 0.63, 8.55], [-4.45, 0.83, 9.51], [-1.56, 6.28, 9.03], [-0.11, 3.38, 9.56], [-1.81, 1.0, 10.21], [-4.33, 5.46, 10.36], [-3.37, 3.12, 10.91], [0.0, 0.17, 11.18], [-10.77, 3.89, 11.25], [-1.13, 4.61, 11.62], [-0.0, 2.31, 12.08], [-2.57, 6.89, 12.12], [-4.29, 4.46, 12.9], [-2.57, 1.7, 12.86], [0.04, 6.91, 12.99], [-2.24, 3.76, 13.68], [-2.85, 0.0, 13.68], [-4.53, 0.61, 14.37], [-1.94, 5.84, 14.53], [-0.31, 3.1, 14.66], [-1.93, 0.66, 15.22], [-4.79, 5.45, 15.35], [-3.42, 3.15, 15.52], [0.0, 0.0, 16.21], [0.61, 3.76, 16.21], [-1.07, 4.38, 16.89], [0.3, 2.08, 17.06], [-2.55, 6.87, 17.19], [-4.18, 4.42, 17.75], [-2.54, 1.68, 17.88], [0.04, 6.91, 18.05], [-2.24, 3.76, 18.73], [-2.85, 0.0, 18.73], [-4.53, 0.61, 19.42], [-1.94, 5.84, 19.59], [-0.31, 3.1, 19.72], [-1.93, 0.66, 20.28], [-4.79, 5.45, 20.41], [-3.42, 3.15, 20.58], [0.0, 0.0, 21.26], [0.61, 3.76, 21.26], [-1.07, 4.32, 21.99], [-11.04, 2.06, 22.08], [-2.45, 6.8, 22.01], [-4.14, 4.36, 22.81], [-2.11, 1.34, 22.85], [0.14, 6.48, 23.29], [-2.22, 3.43, 23.75], [-1.61, 7.26, 23.67], [-4.49, 0.62, 24.05], [-2.47, 5.68, 24.56], [-0.4, 2.7, 24.69], [-2.06, 0.14, 25.38], [-5.23, 4.94, 26.07], [-3.48, 2.92, 25.48], [-4.5, 6.88, 25.38], [-5.21, 3.02, 26.32], [-1.58, 2.93, 27.31], [-11.22, 0.86, 26.84], [-4.33, 3.29, 28.05], [-9.4, 0.23, 6.98], [-8.46, 2.51, 8.12], [-6.83, 0.41, 7.71], [-7.9, 4.23, 9.38], [-8.48, 0.63, 8.55], [-10.16, 0.83, 9.51], [-7.26, 6.28, 9.03], [-5.82, 3.38, 9.56], [-7.52, 1.0, 10.21], [-10.03, 5.46, 10.36], [-9.08, 3.12, 10.91], [-5.7, 0.17, 11.18], [-5.07, 3.89, 11.25], [-6.84, 4.61, 11.62], [-5.7, 2.31, 12.08], [-8.28, 6.89, 12.12], [-9.99, 4.46, 12.9], [-8.28, 1.7, 12.86], [-5.66, 6.91, 12.99], [-7.95, 3.76, 13.68], [-8.56, 0.0, 13.68], [-10.23, 0.61, 14.37], [-7.65, 5.84, 14.53], [-6.01, 3.1, 14.66], [-7.64, 0.66, 15.22], [-10.49, 5.45, 15.35], [-9.12, 3.15, 15.52], [-5.7, 0.0, 16.21], [-5.09, 3.76, 16.21], [-6.77, 4.38, 16.89], [-5.4, 2.08, 17.06], [-8.26, 6.87, 17.19], [-9.88, 4.42, 17.75], [-8.25, 1.68, 17.88], [-5.66, 6.91, 18.05], [-7.95, 3.76, 18.73], [-8.56, 0.0, 18.73], [-10.23, 0.61, 19.42], [-7.65, 5.84, 19.59], [-6.01, 3.1, 19.72], [-7.64, 0.66, 20.28], [-10.49, 5.45, 20.41], [-9.12, 3.15, 20.58], [-5.7, 0.0, 21.26], [-5.09, 3.76, 21.26], [-6.76, 4.32, 22.06], [-5.35, 2.06, 22.07], [-8.2, 6.85, 22.13], [-9.83, 4.38, 22.79], [-8.12, 1.61, 22.94], [-5.53, 6.79, 23.25], [-8.04, 3.63, 23.94], [-7.36, 7.44, 23.74], [-10.32, 0.52, 24.29], [-7.88, 5.79, 24.64], [-6.06, 2.81, 24.61], [-7.73, 0.45, 25.38], [0.42, 5.5, 27.56], [-9.72, 4.27, 25.47], [-10.26, 6.53, 25.69], [-10.64, 2.66, 26.25], [-6.97, 3.16, 26.98], [-5.17, 1.12, 26.66], [-9.56, 2.87, 27.89], [-8.21, 2.27, 50.43], [-9.03, 6.88, 50.26], [-7.54, 4.38, 50.26], [-10.01, 1.2, 48.86], [-5.06, 7.55, 48.92], [-8.13, 0.6, 47.61], [-5.43, 5.64, 47.61], [-7.82, 2.5, 46.35], [-7.21, 6.27, 46.31], [-9.02, 6.88, 45.05], [-7.53, 4.37, 45.05], [-9.94, 1.24, 43.77], [-5.12, 7.51, 43.76], [-8.14, 0.61, 42.48], [-5.42, 5.63, 42.48], [-7.84, 2.49, 41.19], [-7.22, 6.26, 41.19], [-9.02, 6.88, 39.91], [-7.53, 4.37, 39.91], [-9.94, 1.24, 38.62], [-5.12, 7.51, 38.62], [-8.14, 0.61, 37.33], [-5.42, 5.63, 37.34], [-7.84, 2.49, 36.05], [-7.22, 6.26, 36.05], [-9.02, 6.88, 34.76], [-7.53, 4.37, 34.77], [-9.93, 1.26, 33.5], [-5.15, 7.5, 33.53], [-8.17, 0.59, 32.25], [-5.41, 5.62, 32.26], [-7.73, 2.45, 30.95], [-7.34, 6.17, 31.03], [-9.02, 6.81, 29.58], [-7.47, 4.34, 29.66], [-5.32, 6.96, 29.52], [-4.0, 4.78, 50.43], [-6.04, 1.86, 50.26], [-3.33, 6.89, 50.26], [-5.81, 3.71, 48.86], [-2.07, 2.53, 48.92], [-3.92, 3.11, 47.61], [-2.44, 0.63, 47.61], [-3.61, 5.01, 46.35], [-4.22, 1.25, 46.31], [-6.03, 1.87, 45.05], [-3.32, 6.88, 45.05], [-5.73, 3.75, 43.77], [-2.13, 2.5, 43.76], [-3.93, 3.12, 42.48], [-2.43, 0.61, 42.48], [-3.63, 5.0, 41.19], [-4.23, 1.24, 41.19], [-6.03, 1.87, 39.91], [-3.32, 6.88, 39.91], [-5.73, 3.75, 38.62], [-2.13, 2.5, 38.62], [-3.93, 3.12, 37.33], [-2.43, 0.61, 37.34], [-3.63, 5.0, 36.05], [-4.23, 1.24, 36.05], [-6.03, 1.87, 34.76], [-3.32, 6.88, 34.77], [-5.71, 3.74, 33.48], [-2.13, 2.49, 33.48], [-3.92, 3.15, 32.17], [-2.41, 0.62, 32.18], [-3.47, 5.09, 30.97], [-4.17, 1.28, 30.79], [-6.17, 1.62, 29.54], [-3.11, 6.91, 29.48], [-2.57, 2.34, 28.9], [0.21, 7.29, 50.43], [-1.83, 4.37, 50.26], [-0.34, 1.87, 50.26], [-1.6, 6.21, 48.86], [-9.27, 5.04, 48.92], [0.29, 5.62, 47.61], [-9.64, 3.14, 47.61], [0.6, 7.52, 46.35], [-0.01, 3.76, 46.31], [-1.82, 4.38, 45.05], [-0.33, 1.87, 45.05], [-1.52, 6.25, 43.77], [-9.33, 5.0, 43.76], [0.28, 5.63, 42.48], [-9.63, 3.12, 42.48], [0.58, 7.51, 41.19], [-0.02, 3.75, 41.19], [-1.82, 4.38, 39.91], [-0.33, 1.87, 39.91], [-1.52, 6.25, 38.62], [-9.33, 5.0, 38.62], [0.28, 5.63, 37.33], [-9.63, 3.12, 37.34], [0.58, 7.51, 36.05], [-0.02, 3.75, 36.05], [-1.82, 4.38, 34.76], [-0.33, 1.87, 34.77], [-1.54, 6.24, 33.44], [-9.33, 4.99, 33.47], [0.28, 5.59, 32.18], [-9.61, 3.11, 32.18], [0.63, 7.49, 30.91], [-0.08, 3.67, 30.91], [-1.82, 4.36, 29.65], [-0.48, 1.78, 29.61], [-9.4, 4.81, 28.68]], "largest_force_eV_per_A": 0.051}, "notes_on_the_results": {"warnings": ["Alone, the slab of CaPdF₆ has states deep in its gap, as a face that isn't fully reconstructed does. Its bare levels, the dipole and the work may therefore be far from a real surface's, and so may the line-up where the crystals hardly bond.", "PtS's bare levels, and so the dipole, are those of its partly filled plane, and may be far from a real surface's. So may the line-up, where the crystals hardly bond.", "The joined cell has rearranged, moving an atom of F in CaPdF₆ by 2.1 Å and an atom of Pt in PtS by 1.3 Å, and another search could end elsewhere.", "The crystals have begun to react or mix, and the values include that. These atoms have lost at least half of their shortest bonds to their own crystal, and are bonded to the other: 2 F of CaPdF₆ (from Pd to Pt).", "Alone, the slab of PtS has rearranged, moving an atom of Pt by 1.3 Å. Its bare levels are that slab's, and the work is measured against it."]}, "run_times": ["structure search with the learned potential PET-MAD and D3 (236 atoms): 665 s on 16 vCPUs (Intel Xeon).", "r²SCAN+rVV10 potentials and edges of a bulk crystal in our DFT code, 2 runs (4 to 8 atoms): 8 to 11 s each on 16 vCPUs (Intel Xeon).", "HSE06 band edges of a bulk crystal in our DFT code, 2 runs (4 to 8 atoms): 8 to 24 s each on 16 vCPUs (AMD EPYC, Intel Xeon).", "r²SCAN+rVV10 relaxation of a slab in our DFT code, 4 runs (108 to 236 atoms): 206 to 4,259 s each on 16 vCPUs (Intel Xeon).", "r²SCAN+rVV10 single point of a slab in our DFT code, 3 runs (108 to 236 atoms): 165 to 879 s each on 16 vCPUs (Intel Xeon)."]}